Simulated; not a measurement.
{"material": "R3m InSe(0001) on R-3m Sr₂NBr(0001)", "family": "junctions of semiconductors and insulators", "design": {"substrate": "Sr2NBr", "film": "InSe R3m", "fit": 1}, "method": "One abrupt interface between two stoichiometric slabs in vacuum, at 0 K, with the film strained to the substrate. Indices are on the axes of each space group's standard setting. Each crystal was relaxed beforehand in r²SCAN+rVV10 in VASP. The learned potential PET-MAD ranked its faces and endings, and with D3 chose the arrangement, and but for magnetic metals and some other magnets set the film's thinning and inner displacements and each slab's far face, which DFT holds as they are. r²SCAN+rVV10 in our DFT code (PAW, 480 eV, dipole correction) relaxed up to 6 Å on each side of the interface, and the same atoms of each slab alone, for up to three pairs of endings. The values are those of the pair with the highest work of separation less the cost of its two cuts, which is the potential's less what the bare slabs gain in DFT. Band edges are those of the unstrained bulk crystals in HSE06, plus any spin–orbit shift from r²SCAN in VASP, lined up by the atoms' potentials in each slab's middle, and followed to the interface along any field there.", "check_against_measurements": {"summary": "The valence offsets were compared with published measurements on 103 pairs, whatever face was measured, and the conduction offsets on 40, many of them derived from measured gaps. They were 0.91 and 0.93 eV off (root mean square). Half of the valence offsets were within 0.38 eV, but 19 missed by over 1 eV, and the worst by 3.9 eV. Sorted afterwards, those with a face that is said to be made neutral by a partly filled plane, or with a warning of a field, did no better than predicting no change, and those with a gap of over 6 eV were about 1.2 eV off. The work and the dipole are unchecked. About a fifth of the library was added after this comparison: most of its magnets, ordered alloys and semimetals, every crystal of over 24 atoms, and those with Pr, Nd or a noble gas.", "properties": {"valence offset": {"bar": "missed, with a mean error in a change of 0.92 eV, against a bar of 0.35 and 1.76 for predicting no change", "least_change_taken_as_resolved": "0.95 eV"}, "conduction offset": {"bar": "missed, with a mean error in a change of 0.70 eV, against a bar of 0.35 and 1.42 for predicting no change", "least_change_taken_as_resolved": "0.95 eV"}}}, "known_limit": "Our DFT code often warns that a k-mesh, which is shifted off Γ, lacks the crystal's symmetry. For 107 bulk crystals with that warning, the HSE06 gaps were within 0.1 eV of VASP's. Its effect on the slabs is untested.", "warnings": ["Nothing tests how far the two crystals would react in time, or whether this interface could be grown. Other faces, endings or oxygen contents can give very different values."], "caution": "Some of these results are doubtful; see the notes after them.", "substrate": {"formula": "Sr2NBr", "space_group": "R-3m", "lattice_lengths_A": [3.923, 3.923, 21.849], "face": "(0001)", "cells_in_the_ending": 2, "outer_planes_before_relaxing": "Br, Sr₂ at 2.3 Å", "on_the_relaxed_bare_face": "each element's outermost atom lies at a depth of 0.0 Å for Br, 2.1 Å for Sr and 3.4 Å for N", "hse06_gap_eV": 2.88, "r2scan_rvv10_gap_without_spin_orbit_coupling_eV": 2.2, "spin_orbit_coupling_included": true, "bare_ionisation_energy_eV": 5.75, "bare_electron_affinity_eV": 2.87}, "film": {"formula": "InSe", "space_group": "R3m", "lattice_lengths_A": [4.022, 4.022, 25.297], "face": "(0001)", "cells_in_the_ending": 1, "outer_planes_before_relaxing": "Se, In at 1.3 Å", "on_the_relaxed_bare_face": "each element's outermost atom lies at a depth of 0.0 Å for Se and 1.3 Å for In", "note": "The lattice lengths are the unstrained crystal's, and the bare levels the strained film's.", "hse06_gap_eV": 1.12, "r2scan_rvv10_gap_without_spin_orbit_coupling_eV": 0.8, "spin_orbit_coupling_included": true, "bare_ionisation_energy_eV": 5.64, "bare_electron_affinity_eV": 4.51}, "fit": "2 cells of InSe(0001) on 2 of Sr₂NBr(0001), with [1-210] along [11-20], in 26.7 Å² and 48 atoms; the film is strained by −2.5% and −2.5% in the plane and +1.8% along its normal", "values": {"valence_offset_eV": 0.22, "conduction_offset_eV": -1.53, "work_of_separation_J_per_m2": 0.16, "shortest_distance_across_A": 3.7, "interface_dipole_eV": 0.11, "alignment": "straddling (type I), with the lower conduction edge in InSe and the higher valence edge in InSe"}, "standard_errors": {}, "definitions": {"valence_offset_eV": "The film's valence edge less the substrate's.", "conduction_offset_eV": "The film's conduction edge less the substrate's.", "work_of_separation_J_per_m2": "The energy to part the interface into two relaxed slabs, with the film still strained.", "shortest_distance_across_A": "The shortest distance between an atom of the substrate and one of the film.", "interface_dipole_eV": "How far joining raises the film's levels against the substrate's, from where a common vacuum level puts them."}, "search": ["the learned potential PET-MAD, with D3's dispersion, relaxed 32 placings, and has a work of separation of 0.16 J/m² for this one", "Sr₂NBr(0001) is made neutral by a partly filled outer plane, and ends, before relaxing and in 2 cells of its face, in Br, Sr₂ at 2.3 Å", "InSe ends, before relaxing and in one cell of its face, in Se, In at 1.3 Å"], "other_endings": [], "bonding": "shortest distance across 3.70 Å (Se–Br, the film's atom first); contacts within 1.17 times their covalent radii and 0.7 Å of both atoms' shortest: none", "structure": {"cell_A": [[-1.962, 3.397, 0.0], [-5.885, -3.397, 0.0], [0.0, 0.0, 60.48]], "symbols": "Br Sr Sr N N Sr Sr Br Br Sr Sr N N Sr Sr Br Br Sr Sr N N Sr Sr Br Se In In Se Se In In Se Se In In Se Se In In Se Se In In Se Se In In Se", "substrate_atoms": 24, "positions_from_the_learned_potential_A": [[-2.01, 1.11, 6.75], [-3.88, 0.02, 8.93], [-2.02, 3.36, 8.84], [-1.98, -1.14, 10.26], [-5.87, -1.12, 10.21], [-5.9, 1.12, 11.54], [-1.95, 1.14, 11.56], [-7.85, -0.0, 13.86], [-3.92, -0.0, 13.86], [-3.92, 2.26, 16.17], [-5.88, -1.13, 16.17], [-1.96, 1.13, 17.5], [-5.88, 1.13, 17.5], [-3.92, -0.0, 18.84], [-7.85, -0.0, 18.84], [-5.88, -1.13, 21.15], [-3.92, 2.26, 21.15], [-1.98, 1.12, 23.45], [-5.88, 1.14, 23.47], [-5.87, -3.39, 24.75], [-3.95, -0.02, 24.78], [-1.92, -1.11, 26.16], [-5.92, -1.17, 26.09], [-1.94, 1.15, 28.19], [-3.79, -2.18, 53.73], [-3.79, 0.09, 52.4], [-3.79, 0.1, 49.62], [-1.83, 1.23, 48.29], [-3.79, 0.09, 45.14], [-1.83, -1.04, 43.82], [-1.83, -1.04, 41.03], [-3.79, 0.1, 39.71], [-1.83, -1.04, 36.56], [-1.83, 1.23, 35.23], [-3.8, -2.17, 32.46], [-1.84, -1.05, 31.15], [-1.83, 1.22, 53.73], [-5.75, -3.31, 52.4], [-5.75, -3.3, 49.62], [-3.79, -2.17, 48.29], [-5.75, -3.3, 45.14], [-5.75, -1.04, 43.82], [-5.75, -1.04, 41.03], [-5.75, -3.3, 39.71], [-5.75, -1.04, 36.56], [-3.79, -2.17, 35.24], [-1.82, 1.23, 32.45], [-5.74, -1.03, 31.1]], "relaxed_positions_A": [[-2.01, 1.11, 6.75], [-3.88, 0.02, 8.93], [-2.02, 3.36, 8.84], [-1.98, -1.14, 10.26], [-5.87, -1.12, 10.21], [-5.9, 1.12, 11.54], [-1.95, 1.14, 11.56], [-7.85, 0.0, 13.86], [-3.92, 0.0, 13.86], [-3.92, 2.26, 16.17], [-5.88, -1.13, 16.17], [-1.96, 1.13, 17.5], [-5.88, 1.13, 17.5], [-3.92, 0.0, 18.84], [-7.85, 0.0, 18.84], [-5.88, -1.13, 21.15], [-3.92, 2.26, 21.15], [-1.98, 1.12, 23.43], [-5.87, 1.14, 23.45], [-5.87, -3.39, 24.75], [-3.94, -0.01, 24.78], [-1.92, -1.1, 26.13], [-5.93, -1.16, 26.07], [-1.93, 1.15, 28.2], [-3.79, -2.18, 53.75], [-3.79, 0.09, 52.42], [-3.79, 0.1, 49.64], [-1.83, 1.23, 48.32], [-3.79, 0.09, 45.16], [-1.83, -1.04, 43.84], [-1.83, -1.04, 41.05], [-3.79, 0.1, 39.73], [-1.83, -1.04, 36.58], [-1.83, 1.23, 35.25], [-3.79, -2.17, 32.49], [-1.84, -1.05, 31.17], [-1.83, 1.22, 53.75], [-5.75, -3.31, 52.42], [-5.75, -3.3, 49.64], [-3.79, -2.17, 48.32], [-5.75, -3.3, 45.16], [-5.75, -1.04, 43.84], [-5.75, -1.04, 41.05], [-5.75, -3.3, 39.73], [-5.75, -1.04, 36.58], [-3.79, -2.17, 35.26], [-1.83, 1.22, 32.46], [-5.74, -1.03, 31.15]], "largest_force_eV_per_A": 0.041}, "notes_on_the_results": {"warnings": ["Sr₂NBr's bare levels, and so the dipole, are those of its partly filled plane, and may be far from a real surface's. So may the line-up, where the crystals hardly bond."]}, "run_times": ["structure search with the learned potential PET-MAD and D3 (48 atoms): 78 s on 16 vCPUs (Intel Xeon).", "r²SCAN+rVV10 potentials and edges of a bulk crystal in our DFT code, 2 runs (4 atoms): 6 to 8 s each on 16 vCPUs (Intel Xeon).", "HSE06 band edges of a bulk crystal in our DFT code, 2 runs (4 atoms): 7 to 13 s each on 16 vCPUs (AMD EPYC).", "r²SCAN+rVV10 relaxation of a slab in our DFT code, 3 runs (24 to 48 atoms): 24 to 150 s each on 16 vCPUs (AMD EPYC, Intel Xeon).", "r²SCAN+rVV10 single point of a slab in our DFT code, 3 runs (24 to 48 atoms): 28 to 75 s each on 16 vCPUs (AMD EPYC, Intel Xeon)."]}